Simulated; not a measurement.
{"series": "Wet etching by HF₂⁻, with 4 further water molecules: Si–OSiH₃, with OH or OSiH₃ on the centre", "what_changes": "the number of OSiH₃ groups on the centre", "about": "These values are gathered from the members' own records, and the series may have further members that aren't given here. A pair of members is compared in the methods that have both. The methods disagree on it if two put it in opposite orders, each by more than any stated margin, and it's otherwise too close to tell if one is within that margin. Signs are counted likewise. A percentage is null where the mean size is within the margin. Agreement between methods doesn't show that they're right.", "quantities": [{"quantity": "the free-energy barrier at 25 °C, in kJ/mol, as the largest rise from the separate reactants, their complex or an intermediate", "methods_and_checks": ["Each cluster is a free molecule, whose name gives the bond that breaks after a dash, or as atoms 1 and 2 of its SMILES, and one step's rate isn't a film's etch rate. The functionals' values are def2-TZVPD single points by PySCF 2.15.1, in SMD water unless another continuum is named, on B3LYP-D4's structures, which a learned potential proposed, and with B3LYP-D4's vibrations. Any CCSD(T) is Psi4 1.11's DLPNO, with MP2's correction to the basis limit and ωB97M-V's solvation. The separate reactants are the cluster alone, and the etchant with its waters, each at 1 mol/L but for water, which is pure. Every method's barrier is along the path whose top is the lowest found by ωB97M-V, though it may start from a minimum beside that path, and every method's highest free energy is on that same path, which needn't be the lowest by the other methods. These calculations missed their check against measurements. ωB97M-V's barriers are 13 kJ/mol (17%) off on average for molecules in water, and order 49 of 53 clearly different pairs rightly, but its differences are about as far off as the measured ones are large. Against films' etch rates it's 27 kJ/mol (30%) off for Si, Ge and their compounds, and 44 (54%) too low for metals' oxides. It orders only 24 of 35 clear pairs of films rightly, and wrongly makes nitride faster than silica in dilute HF, and Ge slower than Si in H₂O₂."], "members": [{"member": "Si(OH)₃–OSiH₃", "note": "Associative.", "ωB97M-V": 59.3, "PBE0-D3(BJ)": 58.6, "r²SCAN-D4": 48.7, "LC-ωPBE-D3(BJ)": 66.3, "ωB97M-V in C-PCM": 59.2}, {"member": "Si(OSiH₃)(OH)₂–OSiH₃", "note": "Associative.", "ωB97M-V": 50.6, "PBE0-D3(BJ)": 53.5, "r²SCAN-D4": 35.8, "LC-ωPBE-D3(BJ)": 61.1, "ωB97M-V in C-PCM": 52.7}], "agreement": {"margin": 4.0, "all methods": {"on_each_member's_sign": {"agree": 2, "disagree": 0}, "on_each_pair's_order": {"agree": 1, "disagree": 0}}, "PBE0-D3(BJ) against ωB97M-V": {"on_each_member's_sign": {"agree": 2, "disagree": 0}, "on_each_pair's_order": {"agree": 1, "disagree": 0}, "mean_difference": 1.1, "mean_absolute_difference_as_percent_of_the_mean_size": 3.3, "mean_absolute_difference_in_changes_between_members_as_percent_of_their_mean_size": 41.4}, "r²SCAN-D4 against ωB97M-V": {"on_each_member's_sign": {"agree": 2, "disagree": 0}, "on_each_pair's_order": {"agree": 1, "disagree": 0}, "mean_difference": -12.7, "mean_absolute_difference_as_percent_of_the_mean_size": 23.1, "mean_absolute_difference_in_changes_between_members_as_percent_of_their_mean_size": 48.3}, "LC-ωPBE-D3(BJ) against ωB97M-V": {"on_each_member's_sign": {"agree": 2, "disagree": 0}, "on_each_pair's_order": {"agree": 1, "disagree": 0}, "mean_difference": 8.75, "mean_absolute_difference_as_percent_of_the_mean_size": 15.9, "mean_absolute_difference_in_changes_between_members_as_percent_of_their_mean_size": 40.2}, "ωB97M-V in C-PCM against ωB97M-V": {"on_each_member's_sign": {"agree": 2, "disagree": 0}, "on_each_pair's_order": {"agree": 1, "disagree": 0}, "mean_difference": 1.0, "mean_absolute_difference_as_percent_of_the_mean_size": 2.0, "mean_absolute_difference_in_changes_between_members_as_percent_of_their_mean_size": 25.3}}}, {"quantity": "the path's highest free energy above the separate reactants at 25 °C, in kJ/mol", "methods_and_checks": ["Each cluster is a free molecule, whose name gives the bond that breaks after a dash, or as atoms 1 and 2 of its SMILES, and one step's rate isn't a film's etch rate. The functionals' values are def2-TZVPD single points by PySCF 2.15.1, in SMD water unless another continuum is named, on B3LYP-D4's structures, which a learned potential proposed, and with B3LYP-D4's vibrations. Any CCSD(T) is Psi4 1.11's DLPNO, with MP2's correction to the basis limit and ωB97M-V's solvation. The separate reactants are the cluster alone, and the etchant with its waters, each at 1 mol/L but for water, which is pure. Every method's barrier is along the path whose top is the lowest found by ωB97M-V, though it may start from a minimum beside that path, and every method's highest free energy is on that same path, which needn't be the lowest by the other methods. These calculations missed their check against measurements. ωB97M-V's barriers are 13 kJ/mol (17%) off on average for molecules in water, and order 49 of 53 clearly different pairs rightly, but its differences are about as far off as the measured ones are large. Against films' etch rates it's 27 kJ/mol (30%) off for Si, Ge and their compounds, and 44 (54%) too low for metals' oxides. It orders only 24 of 35 clear pairs of films rightly, and wrongly makes nitride faster than silica in dilute HF, and Ge slower than Si in H₂O₂."], "members": [{"member": "Si(OH)₃–OSiH₃", "ωB97M-V": 59.3, "PBE0-D3(BJ)": 58.6, "r²SCAN-D4": 48.7, "LC-ωPBE-D3(BJ)": 66.3, "ωB97M-V in C-PCM": 59.2}, {"member": "Si(OSiH₃)(OH)₂–OSiH₃", "ωB97M-V": 50.6, "PBE0-D3(BJ)": 53.5, "r²SCAN-D4": 35.8, "LC-ωPBE-D3(BJ)": 61.1, "ωB97M-V in C-PCM": 52.7}], "agreement": {"margin": 4.0, "all methods": {"on_each_member's_sign": {"agree": 2, "disagree": 0}, "on_each_pair's_order": {"agree": 1, "disagree": 0}}, "PBE0-D3(BJ) against ωB97M-V": {"on_each_member's_sign": {"agree": 2, "disagree": 0}, "on_each_pair's_order": {"agree": 1, "disagree": 0}, "mean_difference": 1.1, "mean_absolute_difference_as_percent_of_the_mean_size": 3.3, "mean_absolute_difference_in_changes_between_members_as_percent_of_their_mean_size": 41.4}, "r²SCAN-D4 against ωB97M-V": {"on_each_member's_sign": {"agree": 2, "disagree": 0}, "on_each_pair's_order": {"agree": 1, "disagree": 0}, "mean_difference": -12.7, "mean_absolute_difference_as_percent_of_the_mean_size": 23.1, "mean_absolute_difference_in_changes_between_members_as_percent_of_their_mean_size": 48.3}, "LC-ωPBE-D3(BJ) against ωB97M-V": {"on_each_member's_sign": {"agree": 2, "disagree": 0}, "on_each_pair's_order": {"agree": 1, "disagree": 0}, "mean_difference": 8.75, "mean_absolute_difference_as_percent_of_the_mean_size": 15.9, "mean_absolute_difference_in_changes_between_members_as_percent_of_their_mean_size": 40.2}, "ωB97M-V in C-PCM against ωB97M-V": {"on_each_member's_sign": {"agree": 2, "disagree": 0}, "on_each_pair's_order": {"agree": 1, "disagree": 0}, "mean_difference": 1.0, "mean_absolute_difference_as_percent_of_the_mean_size": 2.0, "mean_absolute_difference_in_changes_between_members_as_percent_of_their_mean_size": 25.3}}}]}